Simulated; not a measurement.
{"formula": "Zr2(PO4)2(SeO4)", "space_group": "Cc", "property": "elastic stiffness", "method": {"name": "r²SCAN, from the stresses under small strains with the atoms relaxed, at 0 K", "program": "dft", "known_error": "In our tests of r²SCAN on semiconductors and insulators without moments, the bulk modulus was typically 6% from the measured one (167 crystals), and the shear modulus 4%, mostly too high (57)."}, "notes": ["The remaining notes are on the crystal's structure and ground state.", "The gap in r²SCAN is typically 20 to 30% too narrow, by our tests."], "caution": "Some of these results are doubtful; see the notes after them.", "values": {"bulk_modulus_GPa": null, "shear_modulus_GPa": null, "young_modulus_GPa": null, "poisson_ratio": null, "elastically_stable": null, "elastic_constants_GPa": null, "density_g_per_cm3": 3.18}, "structure": {"cell": {"a": 15.538, "b": 9.019, "c": 9.275, "beta": 124.07}, "sites": [["Zr", "4a", 0, 0.2306, 0], ["Zr", "4a", 0.2155, 0.2543, 0.6441], ["P", "4a", 0.1124, 0.0274, 0.8272], ["P", "4a", 0.2472, 0.3933, 0.3257], ["Se", "4a", 0.4588, 0.0964, 0.8075], ["O", "4a", 0.0332, 0.068, 0.1702], ["O", "4a", 0.0485, 0.1234, 0.8715], ["O", "4a", 0.0617, 0.3231, 0.4692], ["O", "4a", 0.1473, 0.3209, 0.1747], ["O", "4a", 0.1702, 0.1279, 0.7764], ["O", "4a", 0.1859, 0.072, 0.4809], ["O", "4a", 0.2422, 0.4389, 0.7904], ["O", "4a", 0.2549, 0.368, 0.4967], ["O", "4a", 0.3447, 0.3296, 0.3446], ["O", "4a", 0.3646, 0.1668, 0.8156], ["O", "4a", 0.463, 0.0821, 0.3317], ["O", "4a", 0.4433, 0.127, 0.6218]], "relaxed_in": "r²SCAN", "starting_structure": "a guess, made by putting other elements into another crystal's structure, and relaxing or resizing it with learned potentials"}, "ground_state": {"method": "r²SCAN", "program": "dft", "energy_above_hull_meV_per_atom": 0, "magnetic_order": "none"}, "notes_on_the_results": {"notes": ["A strain of about 1% moves atoms by up to 0.35 Å, too far for the stresses to be taken as linear in it, so there are no reliable elastic constants. The crystal is very soft along that motion, or unstable. Atoms of the site O11, counting that element's sites in the structure's order, move furthest, one of them roughly along a, under the strain ε₂ = −1%, ε₄ = +1.5% (x along a and y in the plane of a and b).", "A linear fit to the stresses all the same gives, in GPa, C₁₁ = 109, C₁₂ = 38.6, C₁₃ = 39.7, C₂₂ = 108, C₂₃ = 51.6, C₃₃ = 52.3, C₄₄ = 42.8, C₅₅ = 47.1, C₆₆ = 36.2, C₁₅ = −5.8, C₂₅ = −19.5, C₃₅ = −18.5, C₄₆ = −8.2 (atoms relaxed under strains of about 1%, x along a and y in the plane of a and b). Hill's mean of those gives a bulk modulus of 51.6 GPa and a shear modulus of 28.6 GPa. These numbers may be far off, and don't count as results."]}, "run_times": {"this_property": ["r²SCAN relaxation in a fixed cell for the elastic constants, 8 runs (34 atoms, 48 k-points): from 54 s (6 steps) to 3.0 min (8 steps) on 16 vCPUs (AMD EPYC), summing to 14 min."]}}